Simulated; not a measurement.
{"material": "R-3m PtTe(0001) on P-31m CaSb₂O₆(10-11)", "family": "metals on semiconductors and insulators", "design": {"substrate": "CaSb2O6", "film": "PtTe", "fit": 1}, "method": "One abrupt interface between two stoichiometric slabs in vacuum, at 0 K, with the film strained to the substrate. Indices are on the axes of each space group's standard setting. Each crystal was relaxed beforehand in r²SCAN+rVV10 in VASP. The learned potential PET-MAD ranked its faces and endings, and with D3 chose the arrangement, and but for magnetic metals and some other magnets set the film's thinning and inner displacements and each slab's far face, which DFT holds as they are. r²SCAN+rVV10 in our DFT code (PAW, 480 eV, dipole correction) relaxed up to 6 Å on each side of the interface, and the same atoms of each slab alone, for up to three pairs of endings. The values are those of the pair with the highest work of separation less the cost of its two cuts, which is the potential's less what the bare slabs gain in DFT. Band edges are those of the unstrained bulk crystals in HSE06, plus any spin–orbit shift from r²SCAN in VASP, lined up by the atoms' potentials in each slab's middle, and followed to the interface along any field there.", "check_against_measurements": {"summary": "The barriers were compared with published measurements on 249 pairs, whatever face was measured and with a pair's two barriers related by its measured gap, and were 0.45 eV off for electrons and 0.53 for holes (root mean square), with the largest misses on wide gaps. Their differences between two substrates under one metal beat predicting none, though for electrons only narrowly without the gaps of over 5 eV, but those between two metals on one substrate didn't: they were 0.44 eV off against 0.38, though 70% of those measured at 0.2 eV or more had the right sign. The works were compared with those of 62 pairs, mostly from liquid drops on ceramics or glass and then raised by 28% (the median by which the solid metals' calculated surface energies exceed their liquids' measured surface tensions), and were 0.76 J/m² too high on average, most of all on nitrides, SiC and diamond, and their differences were worse than predicting none (1.04 against 0.54 J/m²). The dipole is unchecked. Where two metals' barriers were calculated to differ by 0.65 eV or more, the measured difference was typically a third of that, so a ranking of metals is the calculation's, and may not hold in real contacts. The 25 electron barriers that were calculated at 0.6 eV or less, with 1.5 eV or more for holes, were 0.5 eV too low on average. About a fifth of the library was added after this comparison: most of its magnets, ordered alloys and semimetals, every crystal of over 24 atoms, and those with Pr, Nd or a noble gas. Eleven electron barriers with those metals, seven of them Cr's, were then 0.77 eV off, or 0.43 without Cr on BN, which was 2.2 eV too low. Three more were stopped unfinished.", "properties": {"electron barrier": {"bar": "missed, with an error in a change of substrate of 0.63 eV, against a bar of 0.40 and 1.31 for predicting no change", "least_change_taken_as_resolved": "0.65 eV"}, "hole barrier": {"bar": "missed, with an error in a change of substrate of 0.80 eV, against a bar of 0.40 and 1.71 for predicting no change", "least_change_taken_as_resolved": "0.8 eV"}}, "failed": {"a barrier's change between two metals on one substrate": "an error of 0.44 eV, against a bar of 0.40 and 0.38 for predicting no change", "work of separation": "an error in a change of 1.04 J/m², against a bar of 0.45 and 0.54 for predicting no change"}}, "known_limit": "Against measurements of liquid metals on crystals with a gap, this method's works of separation did worse than predicting no change. They are those of ideal, clean faces, and can be many times the measured ones, above all on diamond, SiC and nitrides.", "warnings": ["Nothing tests how far the two crystals would react in time, or whether this interface could be grown. Other faces, endings or oxygen contents can give very different values."], "substrate": {"formula": "CaSb2O6", "space_group": "P-31m", "lattice_lengths_A": [5.253, 5.253, 4.989], "face": "(10-11)", "cells_in_the_ending": 1, "outer_planes_before_relaxing": "O₂, SbO at 0.8 Å, CaO at 1.3 Å, Sb at 1.7 Å", "on_the_relaxed_bare_face": "each element's outermost atom lies at a depth of 0.0 Å for O, 0.7 Å for Sb and 1.1 Å for Ca", "hse06_gap_eV": 4.8, "r2scan_rvv10_gap_without_spin_orbit_coupling_eV": 3.64, "spin_orbit_coupling_included": true, "bare_ionisation_energy_eV": 8.9, "bare_electron_affinity_eV": 4.1}, "film": {"formula": "PtTe", "space_group": "R-3m", "lattice_lengths_A": [3.96, 3.96, 20.328], "face": "(0001)", "cells_in_the_ending": 1, "outer_planes_before_relaxing": "Te, Pt at 1.2 Å, Pt at 2.7 Å", "on_the_relaxed_bare_face": "each element's outermost atom lies at a depth of 0.0 Å for Te and 1.3 Å for Pt", "note": "The lattice lengths are the unstrained crystal's, and the bare levels the strained film's.", "bare_work_function_eV": 4.75}, "fit": "8 cells of PtTe(0001) on 3 of CaSb₂O₆(10-11), with [14-50] along [1-10-1], in 106.4 Å² and 226 atoms; the film is strained by −0.5% and −1.6% in the plane and +1.6% along its normal", "values": {"electron_barrier_eV": 1.49, "hole_barrier_eV": 3.31, "work_of_separation_J_per_m2": 0.44, "shortest_distance_across_A": 2.9, "interface_dipole_eV": -0.84}, "standard_errors": {}, "definitions": {"electron_barrier_eV": "The substrate's conduction edge less the Fermi level.", "hole_barrier_eV": "The Fermi level less the substrate's valence edge.", "work_of_separation_J_per_m2": "The energy to part the interface into two relaxed slabs, with the film still strained.", "shortest_distance_across_A": "The shortest distance between an atom of the substrate and one of the film.", "interface_dipole_eV": "How far joining raises the film's levels against the substrate's, from where a common vacuum level puts them."}, "search": ["the learned potential PET-MAD, with D3's dispersion, relaxed 32 placings, and has a work of separation of 0.49 J/m² for this one", "CaSb₂O₆ ends, before relaxing and in one cell of its face, in O₂, SbO at 0.8 Å, CaO at 1.3 Å, Sb at 1.7 Å", "PtTe ends, before relaxing and in one cell of its face, in Te, Pt at 1.2 Å, Pt at 2.7 Å"], "other_endings": [], "bonding": "shortest distance across 2.90 Å (Te–O, the film's atom first); contacts within 1.17 times their covalent radii and 0.7 Å of both atoms' shortest: Te–Sb 1.9 per nm² at 3.10–3.11 Å, Te–Ca 0.9 per nm² at 3.58 Å", "structure": {"cell_A": [[7.879, 6.752, 0.0], [-7.879, 6.752, 0.0], [0.0, 0.0, 46.08]], "symbols": "O O Sb O Ca O Sb O O O O Sb O Ca O Sb O O O O Sb O Ca O Sb O O O O Sb O Ca O Sb O O O O Sb O Ca O Sb O O O O Sb O Ca O Sb O O O O Sb O Ca O Sb O O O O Sb O Ca O Sb O O O O Sb O Ca O Sb O O O O Sb O Ca O Sb O O O O Sb O Ca O Sb O O O O Sb O Ca O Sb O O O O Sb O Ca O Sb O O O O Sb O Ca O Sb O O O O Sb O Ca O Sb O O O O Sb O Ca O Sb O O O O Sb O Ca O Sb O O O O Sb O Ca O Sb O O Te Pt Pt Te Te Pt Pt Te Te Pt Pt Te Te Pt Pt Te Te Pt Pt Te Te Pt Pt Te Te Pt Pt Te Te Pt Pt Te Te Pt Pt Te Te Pt Pt Te Te Pt Pt Te Te Pt Pt Te Te Pt Pt Te Te Pt Pt Te Te Pt Pt Te Te Pt Pt Te", "substrate_atoms": 162, "positions_from_the_learned_potential_A": [[1.07, 8.73, 6.89], [-3.27, 5.96, 7.03], [2.56, 7.63, 7.62], [3.57, 9.4, 7.65], [-5.1, 4.92, 8.02], [-0.9, 7.04, 8.26], [0.01, 8.83, 8.53], [0.7, 10.66, 8.96], [1.62, 7.9, 9.32], [-4.29, 5.02, 10.21], [-0.73, 9.05, 10.39], [0.0, 10.85, 10.82], [0.96, 12.58, 11.1], [2.63, 8.0, 11.42], [1.66, 10.16, 11.68], [-5.25, 5.13, 11.95], [0.69, 6.96, 12.34], [-0.97, 10.97, 12.57], [-1.66, 8.09, 13.57], [-5.95, 5.35, 13.81], [-0.0, 7.17, 14.19], [0.97, 8.9, 14.46], [-0.0, 11.06, 14.75], [-3.59, 6.47, 15.04], [2.63, 8.2, 15.31], [3.32, 10.02, 15.7], [-0.97, 7.28, 15.93], [0.97, 11.15, 16.93], [1.93, 8.41, 17.17], [2.63, 10.24, 17.55], [-4.29, 5.21, 17.82], [-0.0, 7.37, 18.11], [-0.97, 9.54, 18.4], [0.0, 11.26, 18.67], [-7.19, 6.34, 19.06], [1.66, 10.35, 19.29], [0.97, 7.46, 20.3], [-0.69, 11.48, 20.53], [0.0, 13.3, 20.91], [-1.66, 8.28, 21.19], [2.62, 10.43, 21.42], [-6.22, 5.85, 21.77], [-0.01, 7.58, 22.04], [0.7, 9.4, 22.48], [-3.59, 6.66, 22.66], [-4.24, 3.78, 23.55], [-0.71, 7.77, 23.91], [-0.05, 9.61, 24.32], [0.9, 11.38, 24.59], [-2.76, 6.75, 24.81], [1.64, 9.02, 25.2], [2.67, 10.76, 25.23], [-4.58, 5.65, 25.88], [-1.06, 9.69, 26.02], [-4.18, 8.73, 6.89], [-0.65, 12.71, 7.03], [-2.7, 7.63, 7.62], [-1.68, 9.4, 7.65], [5.41, 4.92, 8.02], [-6.16, 7.04, 8.26], [-5.25, 8.83, 8.53], [3.33, 3.91, 8.96], [-3.63, 7.9, 9.32], [-1.66, 11.77, 10.21], [1.9, 2.29, 10.39], [2.63, 4.1, 10.82], [3.59, 5.83, 11.1], [-2.62, 8.0, 11.42], [-3.59, 10.16, 11.68], [5.25, 5.13, 11.95], [-4.56, 6.96, 12.34], [1.66, 4.22, 12.57], [0.97, 1.33, 13.57], [4.56, 5.35, 13.81], [-5.25, 7.17, 14.19], [-4.29, 8.9, 14.46], [2.63, 4.31, 14.75], [6.91, 6.47, 15.04], [-2.63, 8.2, 15.31], [-1.93, 10.02, 15.7], [-6.22, 7.28, 15.93], [3.59, 4.4, 16.93], [-3.32, 8.41, 17.17], [-2.63, 10.24, 17.55], [-1.66, 11.96, 17.82], [-5.25, 7.37, 18.11], [1.66, 2.79, 18.4], [2.63, 4.51, 18.67], [3.32, 6.34, 19.06], [-3.59, 10.35, 19.29], [-4.29, 7.46, 20.3], [1.93, 4.72, 20.53], [2.63, 6.55, 20.91], [0.97, 1.52, 21.19], [-2.63, 10.44, 21.45], [4.29, 5.85, 21.77], [-5.25, 7.57, 22.04], [-4.53, 9.39, 22.46], [6.91, 6.66, 22.65], [-1.68, 10.54, 23.63], [-5.94, 7.76, 23.91], [2.63, 2.84, 24.32], [3.53, 4.62, 24.64], [7.74, 6.75, 24.77], [-3.58, 8.99, 25.21], [-2.6, 10.78, 25.38], [5.96, 5.73, 25.84], [1.61, 2.92, 26.0], [-1.55, 1.98, 6.89], [1.98, 5.96, 7.03], [-0.07, 0.88, 7.62], [0.95, 2.65, 7.65], [0.15, 4.92, 8.02], [4.35, 7.04, 8.26], [5.26, 8.83, 8.53], [-1.93, 3.91, 8.96], [-1.0, 1.15, 9.32], [0.97, 5.02, 10.21], [4.52, 9.05, 10.39], [-2.62, 4.1, 10.82], [-1.66, 5.83, 11.1], [0.01, 1.25, 11.42], [-0.97, 3.4, 11.68], [0.0, 5.13, 11.95], [5.95, 6.96, 12.34], [-3.59, 4.22, 12.57], [3.59, 8.09, 13.57], [-0.69, 5.35, 13.81], [5.25, 7.17, 14.19], [-1.66, 2.14, 14.46], [-2.63, 4.31, 14.75], [1.66, 6.47, 15.04], [0.0, 1.44, 15.31], [0.69, 3.27, 15.7], [4.29, 7.28, 15.93], [-1.66, 4.4, 16.93], [-0.69, 1.66, 17.17], [-0.0, 3.49, 17.55], [0.97, 5.21, 17.82], [5.25, 7.37, 18.11], [4.29, 9.54, 18.4], [-2.63, 4.51, 18.67], [-1.93, 6.34, 19.06], [-0.97, 3.6, 19.29], [6.22, 7.46, 20.3], [-3.32, 4.72, 20.53], [-2.62, 6.55, 20.91], [3.59, 8.28, 21.19], [0.01, 3.68, 21.44], [-0.97, 5.85, 21.78], [5.25, 7.58, 22.04], [-1.88, 2.63, 22.48], [1.66, 6.67, 22.66], [0.98, 3.77, 23.6], [4.58, 7.77, 23.9], [-2.61, 2.84, 24.32], [-1.71, 4.62, 24.69], [2.51, 6.77, 24.8], [-0.94, 2.26, 25.24], [0.09, 4.03, 25.34], [0.7, 5.74, 25.82], [4.15, 9.61, 25.94], [4.39, 8.51, 39.19], [6.36, 7.39, 37.92], [4.39, 6.28, 36.42], [-1.52, 11.92, 35.14], [6.31, 7.41, 32.41], [4.39, 6.26, 31.08], [4.39, 8.55, 29.63], [6.35, 7.44, 28.34], [-1.52, 5.13, 39.19], [0.45, 4.02, 37.92], [-1.52, 2.9, 36.42], [0.45, 1.79, 35.14], [0.46, 4.04, 32.4], [-1.55, 2.93, 31.16], [-1.53, 5.23, 29.71], [0.36, 4.05, 28.44], [0.45, 8.51, 39.19], [2.42, 7.39, 37.92], [0.45, 6.28, 36.42], [2.42, 5.16, 35.14], [2.46, 7.4, 32.4], [0.5, 6.31, 31.11], [0.47, 8.55, 29.57], [2.46, 7.43, 28.3], [-5.46, 5.13, 39.19], [-3.49, 4.02, 37.92], [2.42, 9.65, 36.42], [4.39, 8.54, 35.14], [-3.52, 4.05, 32.43], [2.42, 9.66, 31.12], [-5.48, 5.22, 29.69], [-3.49, 4.11, 28.48], [-3.49, 8.51, 39.19], [-1.52, 7.39, 37.92], [-3.49, 6.28, 36.42], [-1.52, 5.16, 35.14], [-1.48, 7.41, 32.4], [-3.5, 6.34, 31.17], [-3.49, 8.53, 29.6], [-1.51, 7.42, 28.33], [-1.52, 11.88, 39.19], [0.45, 10.77, 37.92], [-1.52, 9.65, 36.42], [0.45, 8.54, 35.14], [0.44, 10.77, 32.4], [-1.5, 9.65, 31.08], [-1.5, 11.93, 29.6], [0.51, 10.83, 28.34], [0.45, 1.76, 39.19], [-5.46, 7.39, 37.92], [0.45, 13.03, 36.42], [-5.46, 5.16, 35.14], [-5.5, 7.42, 32.43], [0.41, 13.05, 31.15], [0.42, 1.78, 29.66], [-5.5, 7.44, 28.36], [2.42, 5.13, 39.19], [4.39, 4.02, 37.92], [2.42, 2.9, 36.42], [-3.49, 8.54, 35.14], [4.41, 4.0, 32.37], [2.42, 2.91, 31.11], [2.42, 5.18, 29.58], [4.42, 4.04, 28.35]], "relaxed_positions_A": [[1.07, 8.73, 6.89], [-3.27, 5.96, 7.03], [2.56, 7.63, 7.62], [3.57, 9.4, 7.65], [-5.1, 4.92, 8.02], [-0.9, 7.04, 8.26], [0.01, 8.83, 8.53], [0.7, 10.66, 8.96], [1.62, 7.9, 9.32], [-4.29, 5.02, 10.21], [-0.73, 9.05, 10.39], [0.0, 10.85, 10.82], [0.96, 12.58, 11.1], [2.63, 8.0, 11.42], [1.66, 10.16, 11.68], [-5.25, 5.13, 11.95], [0.69, 6.96, 12.34], [-0.97, 10.97, 12.57], [-1.66, 8.09, 13.57], [-5.95, 5.35, 13.81], [0.0, 7.17, 14.19], [0.97, 8.9, 14.46], [0.0, 11.06, 14.75], [-3.59, 6.47, 15.04], [2.63, 8.2, 15.31], [3.32, 10.02, 15.7], [-0.97, 7.28, 15.93], [0.97, 11.15, 16.93], [1.93, 8.41, 17.17], [2.63, 10.24, 17.55], [-4.29, 5.21, 17.82], [0.0, 7.37, 18.11], [-0.97, 9.54, 18.4], [0.0, 11.26, 18.67], [-7.19, 6.34, 19.06], [1.66, 10.35, 19.29], [0.97, 7.46, 20.3], [-0.69, 11.48, 20.53], [0.0, 13.3, 20.91], [-1.66, 8.27, 21.18], [2.61, 10.43, 21.44], [-6.22, 5.85, 21.76], [-0.01, 7.58, 22.04], [0.7, 9.39, 22.46], [-3.59, 6.66, 22.65], [-4.23, 3.78, 23.53], [-0.72, 7.77, 23.89], [-0.06, 9.61, 24.31], [0.9, 11.38, 24.55], [-2.76, 6.75, 24.82], [1.64, 9.02, 25.18], [2.67, 10.75, 25.21], [-4.58, 5.64, 25.84], [-1.06, 9.68, 26.0], [-4.18, 8.73, 6.89], [-0.65, 12.71, 7.03], [-2.7, 7.63, 7.62], [-1.68, 9.4, 7.65], [5.41, 4.92, 8.02], [-6.16, 7.04, 8.26], [-5.25, 8.83, 8.53], [3.33, 3.91, 8.96], [-3.63, 7.9, 9.32], [-1.66, 11.77, 10.21], [1.9, 2.29, 10.39], [2.63, 4.1, 10.82], [3.59, 5.83, 11.1], [-2.62, 8.0, 11.42], [-3.59, 10.16, 11.68], [5.25, 5.13, 11.95], [-4.56, 6.96, 12.34], [1.66, 4.22, 12.57], [0.97, 1.33, 13.57], [4.56, 5.35, 13.81], [-5.25, 7.17, 14.19], [-4.29, 8.9, 14.46], [2.63, 4.31, 14.75], [6.91, 6.47, 15.04], [-2.63, 8.2, 15.31], [-1.93, 10.02, 15.7], [-6.22, 7.28, 15.93], [3.59, 4.4, 16.93], [-3.32, 8.41, 17.17], [-2.63, 10.24, 17.55], [-1.66, 11.96, 17.82], [-5.25, 7.37, 18.11], [1.66, 2.79, 18.4], [2.63, 4.51, 18.67], [3.32, 6.34, 19.06], [-3.59, 10.35, 19.29], [-4.29, 7.46, 20.3], [1.93, 4.72, 20.53], [2.63, 6.55, 20.91], [0.97, 1.52, 21.18], [-2.63, 10.44, 21.47], [4.29, 5.86, 21.76], [-5.26, 7.58, 22.04], [-4.55, 9.39, 22.44], [6.91, 6.66, 22.64], [-1.68, 10.53, 23.62], [-5.93, 7.76, 23.89], [2.63, 2.85, 24.3], [3.54, 4.62, 24.6], [7.76, 6.75, 24.79], [-3.58, 8.98, 25.18], [-2.6, 10.78, 25.38], [5.96, 5.74, 25.77], [1.63, 2.91, 25.98], [-1.55, 1.98, 6.89], [1.98, 5.96, 7.03], [-0.07, 0.88, 7.62], [0.95, 2.65, 7.65], [0.15, 4.92, 8.02], [4.35, 7.04, 8.26], [5.26, 8.83, 8.53], [-1.93, 3.91, 8.96], [-1.0, 1.15, 9.32], [0.97, 5.02, 10.21], [4.52, 9.05, 10.39], [-2.62, 4.1, 10.82], [-1.66, 5.83, 11.1], [0.01, 1.25, 11.42], [-0.97, 3.4, 11.68], [0.0, 5.13, 11.95], [5.95, 6.96, 12.34], [-3.59, 4.22, 12.57], [3.59, 8.09, 13.57], [-0.69, 5.35, 13.81], [5.25, 7.17, 14.19], [-1.66, 2.14, 14.46], [-2.63, 4.31, 14.75], [1.66, 6.47, 15.04], [0.0, 1.44, 15.31], [0.69, 3.27, 15.7], [4.29, 7.28, 15.93], [-1.66, 4.4, 16.93], [-0.69, 1.66, 17.17], [0.0, 3.49, 17.55], [0.97, 5.21, 17.82], [5.25, 7.37, 18.11], [4.29, 9.54, 18.4], [-2.63, 4.51, 18.67], [-1.93, 6.34, 19.06], [-0.97, 3.6, 19.29], [6.22, 7.46, 20.3], [-3.32, 4.72, 20.53], [-2.63, 6.55, 20.91], [3.6, 8.28, 21.18], [0.01, 3.68, 21.47], [-0.97, 5.85, 21.77], [5.25, 7.58, 22.04], [-1.88, 2.63, 22.46], [1.66, 6.67, 22.65], [0.98, 3.76, 23.61], [4.58, 7.77, 23.89], [-2.6, 2.85, 24.32], [-1.71, 4.61, 24.67], [2.52, 6.76, 24.81], [-0.94, 2.25, 25.23], [0.09, 4.03, 25.36], [0.71, 5.75, 25.76], [4.14, 9.61, 25.92], [4.38, 8.35, 39.31], [6.35, 7.24, 38.04], [4.37, 6.12, 36.54], [-1.54, 11.76, 35.26], [6.31, 7.38, 32.42], [4.37, 6.23, 31.11], [4.38, 8.51, 29.64], [6.34, 7.4, 28.36], [-1.53, 4.98, 39.31], [0.44, 3.86, 38.04], [-1.54, 2.75, 36.54], [0.43, 1.63, 35.26], [0.45, 4.0, 32.41], [-1.56, 2.89, 31.17], [-1.53, 5.21, 29.73], [0.34, 4.0, 28.46], [0.44, 8.35, 39.31], [2.41, 7.24, 38.04], [0.43, 6.12, 36.54], [2.4, 5.01, 35.26], [2.44, 7.38, 32.42], [0.49, 6.27, 31.14], [0.46, 8.52, 29.58], [2.44, 7.4, 28.33], [-5.47, 4.98, 39.31], [-3.5, 3.86, 38.04], [2.4, 9.5, 36.54], [4.37, 8.39, 35.26], [-3.53, 4.01, 32.47], [2.41, 9.63, 31.14], [-5.5, 5.18, 29.72], [-3.5, 4.07, 28.54], [-3.5, 8.35, 39.31], [-1.53, 7.24, 38.04], [-3.51, 6.12, 36.54], [-1.54, 5.01, 35.26], [-1.5, 7.37, 32.41], [-3.51, 6.28, 31.2], [-3.51, 8.48, 29.61], [-1.52, 7.39, 28.33], [-1.53, 11.73, 39.31], [0.44, 10.61, 38.04], [-1.54, 9.5, 36.54], [0.43, 8.39, 35.26], [0.42, 10.73, 32.41], [-1.52, 9.6, 31.1], [-1.52, 11.89, 29.61], [0.49, 10.81, 28.36], [0.44, 1.6, 39.31], [-5.47, 7.24, 38.04], [0.43, 12.88, 36.54], [-5.48, 5.01, 35.26], [-5.5, 7.38, 32.45], [0.39, 13.0, 31.17], [0.41, 1.74, 29.68], [-5.52, 7.4, 28.38], [2.41, 4.98, 39.31], [4.38, 3.86, 38.04], [2.4, 2.75, 36.54], [-3.51, 8.39, 35.26], [4.39, 3.97, 32.37], [2.41, 2.86, 31.14], [2.4, 5.13, 29.59], [4.4, 4.0, 28.35]], "largest_force_eV_per_A": 0.071}, "run_times": ["structure search with the learned potential PET-MAD and D3 (226 atoms): 567 s on 16 vCPUs (AMD EPYC).", "r²SCAN+rVV10 potentials and edges of a bulk crystal in our DFT code (9 atoms): 4 s on 16 vCPUs (AMD EPYC).", "HSE06 band edges of a bulk crystal in our DFT code (9 atoms): 10 s on 16 vCPUs (AMD EPYC).", "r²SCAN+rVV10 relaxation of a slab in our DFT code, 3 runs (64 to 226 atoms): 97 to 1,618 s each on 16 vCPUs (AMD EPYC).", "r²SCAN+rVV10 single point of a slab in our DFT code (226 atoms): 676 s on 60 vCPUs (Intel Xeon).", "r²SCAN+rVV10 single point of a slab in our DFT code, 2 runs (64 to 162 atoms): 214 to 252 s each on 16 vCPUs (AMD EPYC, Intel Xeon)."]}